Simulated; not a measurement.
{"subject": "Segregation of Re to the Σ7 (321)[-111] symmetric tilt boundary of Mo (bcc)", "series": ["Guests at the Σ7 (321)[-111] symmetric tilt boundary of Mo (bcc), in which the guest changes", "Re at the grain boundaries of Mo (bcc), in which the boundary changes", "Re at the Σ7 (321)[-111] symmetric tilt boundary of bcc metals, in which the host changes"], "method": "Plane-wave PAW r²SCAN, at a cutoff of 450 eV, with no spin–orbit coupling, zero-point energy or entropy. The periodic cell has 150 sites and one guest for every 0.93 nm² of the boundary, 9.3 Å from its images. Its size is fixed, and its second boundary, whose atoms are held, is 12.9 Å away. The learned potential PET-MAD proposed forms at the boundary from 24 starts. r²SCAN relaxed 7 of those forms, mostly the likeliest to be lowest. The perfect crystal, in a cell of 128 sites, was searched likewise. The starts had the guest both on sites and in holes, and an atom that it replaces goes to the perfect crystal. A guest beside a vacancy wasn't tried, and a large one may lie lower there. Relaxations ran to 0.015 eV/Å, looser than the program's default, on 4 k-points with a Gaussian smearing of 0.25 eV. Each energy is a single point on 26 k-points, at a smearing of 0.15 eV, with a search for lower electronic states, extrapolated to no smearing. In those the program solves a few k-points and interpolates to the rest, which isn't its default, and the search's trials take a coarser mesh. The other cells' meshes are about as dense. The other methods are such single points on r²SCAN's lowest structures, scaled to their own volume of Mo: PBEsol (330 eV, lengths × 0.9932) and RPBE (330 eV, lengths × 1.008). Neighbours are an element's atoms up to 1.25 times as far as its nearest. A segregation energy is a form's energy less that of the guest's lowest form in the perfect crystal, so a negative one means that the boundary binds it. Whether the guest would dissolve or precipitate isn't tested.", "known_errors": "In our tests on 14 cases in metals, twice the area moved the lowest segregation energy by 0.04 eV on average (6% of the mean size, and at most 0.20 eV), and the change in the work of separation by 0.05 eV on average (5% of the mean size, and at most 0.39 eV). Harder searches on other potentials found a form over 0.05 eV lower, in the bulk or at the boundary, in none of 40 random cases, and on the faces in 1 of 40.", "lab_check": "This sort missed its lab check, of segregation energies in metals. Differences between guests' enthalpies in one metal were off by 0.43 eV, or 139% of their measured size. The median of three of our higher-energy boundaries stood for a polycrystal. Ours is the lowest site's energy at 0 K, while a measurement is made hot, and averages over many sites.", "clean_boundary": {"method": "r²SCAN", "crystal": "bcc", "sigma": 7, "disorientation_deg": 38.21, "energy_J_m2": 1.988, "excess_volume_A": 0.24, "work_of_separation_J_m2": 4.53, "roomiest_hole_radius_A": 2.08, "roomiest_hole_radius_in_the_bulk_A": 1.76, "repeat_in_coincidence_cells": 1, "found_by": "A search of 2,444 trials on interatomic potentials, ranked by the learned PET-MAD, varied the grains' slide, the boundary's number of atoms and its repeat, at the crystal's composition. r²SCAN relaxed the lowest candidates, and this is the lowest of those that ended soundly, or the simplest that ties with it."}, "in_the_perfect_crystal": [{"form": "in place of Mo", "r²SCAN": {"site_without_the_guest": {"neighbours": "14 Mo at a mean 2.91 Å", "Voronoi_volume_A3": 15.6}, "guest_to_neighbours_A": {"Mo": [2.72, 2.72, 2.72, 2.73, 2.73, 2.73, 2.73, 2.73, 3.14, 3.14, 3.14, 3.14, 3.14, 3.14]}, "guest_Voronoi_volume_A3": 15.6, "largest_move_of_the_host_A": 0.01, "guest_Bader_charge_e": -0.83}}], "at_the_boundary": [{"form": "in place of Mo, 0.5 Å from the plane (the tightest site)", "such_places_per_nm2": 5.38, "r²SCAN": {"site_without_the_guest": {"neighbours": "11 Mo at a mean 2.80 Å", "Voronoi_volume_A3": 15.5}, "guest_to_neighbours_A": {"Mo": [2.51, 2.56, 2.61, 2.72, 2.72, 2.72, 2.73, 2.94, 3.01, 3.03, 3.1, 3.11]}, "guest_Voronoi_volume_A3": 15.2, "largest_move_of_the_host_A": 0.09, "guest_Bader_charge_e": -0.85, "segregation_energy_eV": -0.36}}, {"form": "in place of Mo, 1.8 Å from the plane", "such_places_per_nm2": 5.38, "r²SCAN": {"site_without_the_guest": {"neighbours": "11 Mo at a mean 2.80 Å", "Voronoi_volume_A3": 15.7}, "guest_to_neighbours_A": {"Mo": [2.51, 2.58, 2.64, 2.65, 2.72, 2.73, 2.73, 2.92, 3.03, 3.05, 3.06]}, "guest_Voronoi_volume_A3": 15.3, "largest_move_of_the_host_A": 0.09, "guest_Bader_charge_e": -0.83, "segregation_energy_eV": -0.26}}, {"form": "in place of Mo, 0.8 Å from the plane", "such_places_per_nm2": 5.38, "r²SCAN": {"site_without_the_guest": {"neighbours": "13 Mo at a mean 2.92 Å", "Voronoi_volume_A3": 16.4}, "guest_to_neighbours_A": {"Mo": [2.67, 2.72, 2.72, 2.74, 2.76, 2.76, 2.77, 2.79, 3.12, 3.13, 3.13, 3.21, 3.23]}, "guest_Voronoi_volume_A3": 16.2, "largest_move_of_the_host_A": 0.04, "guest_Bader_charge_e": -0.79, "segregation_energy_eV": -0.16}}, {"form": "in place of Mo, 2.0 Å from the plane", "such_places_per_nm2": 5.38, "r²SCAN": {"site_without_the_guest": {"neighbours": "13 Mo at a mean 2.88 Å", "Voronoi_volume_A3": 15.7}, "guest_to_neighbours_A": {"Mo": [2.65, 2.65, 2.68, 2.71, 2.72, 2.72, 2.78, 2.79, 3.02, 3.08, 3.11, 3.16, 3.19]}, "guest_Voronoi_volume_A3": 15.5, "largest_move_of_the_host_A": 0.04, "guest_Bader_charge_e": -0.77, "segregation_energy_eV": -0.14}}, {"form": "in place of Mo, 3.3 Å from the plane", "such_places_per_nm2": 5.38, "r²SCAN": {"site_without_the_guest": {"neighbours": "14 Mo at a mean 2.90 Å", "Voronoi_volume_A3": 15.6}, "guest_to_neighbours_A": {"Mo": [2.69, 2.69, 2.72, 2.72, 2.72, 2.73, 2.76, 2.77, 3.08, 3.12, 3.13, 3.13, 3.14, 3.18]}, "guest_Voronoi_volume_A3": 15.5, "largest_move_of_the_host_A": 0.02, "guest_Bader_charge_e": -0.78, "segregation_energy_eV": -0.07}}, {"form": "in place of Mo, 2.9 Å from the plane", "such_places_per_nm2": 5.38, "r²SCAN": {"site_without_the_guest": {"neighbours": "13 Mo at a mean 2.88 Å", "Voronoi_volume_A3": 15.5}, "guest_to_neighbours_A": {"Mo": [2.58, 2.64, 2.67, 2.72, 2.72, 2.73, 2.79, 2.92, 3.04, 3.08, 3.1, 3.13, 3.21]}, "guest_Voronoi_volume_A3": 15.5, "largest_move_of_the_host_A": 0.03, "guest_Bader_charge_e": -0.78, "segregation_energy_eV": -0.07}}, {"form": "in place of Mo, 0.9 Å from the plane (the roomiest site)", "such_places_per_nm2": 5.38, "r²SCAN": {"site_without_the_guest": {"neighbours": "12 Mo at a mean 2.96 Å", "Voronoi_volume_A3": 18.0}, "guest_to_neighbours_A": {"Mo": [2.69, 2.71, 2.72, 2.72, 2.75, 2.8, 2.87, 3.09, 3.13, 3.19, 3.21, 3.31]}, "guest_Voronoi_volume_A3": 17.6, "largest_move_of_the_host_A": 0.08, "guest_Bader_charge_e": -0.72, "segregation_energy_eV": 0.08}}], "lowest_form": {"segregation_energy_eV": {"r²SCAN": -0.36, "PBEsol": -0.34, "RPBE": -0.34}, "agreement": "The methods agree on the sign. In r²SCAN, PBEsol and RPBE the boundary binds the guest. They span 0.02 eV, or 6% of the largest."}, "cohesion": {"method": "The cell is parted at the weakest cut that was found for the clean boundary (others may be as weak) by 13 Å of vacuum, with a dipole correction, and relaxed. The change in the work of separation is the guest's energy on the faces less that in its lowest form at the boundary (Rice and Wang's measure), so a positive one strengthens it and a negative one embrittles it. This is ideal brittle parting, with no plasticity, and it matters only as far as the guest gathers there. r²SCAN relaxed 4 of the potential's forms on the faces.", "lab_check": "This sort passed its lab check, of the sign of a guest's effect on cohesion in metals. Most of those measurements are loose, and the size of the change is unchecked.", "with_the_guest_in_its_lowest_form_on_or_just_under_either_face": {"form": "in place of Mo, 1.5 Å beneath the outermost plane of a face", "r²SCAN": {"site_without_the_guest": {"neighbours": "12 Mo at a mean 2.89 Å"}, "guest_to_neighbours_A": {"Mo": [2.59, 2.67, 2.71, 2.72, 2.73, 2.74, 2.75, 3.03, 3.07, 3.12, 3.13, 3.17]}, "guest_Voronoi_volume_A3": 18.2, "largest_move_of_the_host_A": 0.05, "guest_Bader_charge_e": -0.73, "change_in_work_function_eV": -0.01, "segregation_energy_eV": -0.11}, "change_in_work_of_separation_eV_per_guest": {"r²SCAN": 0.25, "PBEsol": 0.24, "RPBE": 0.22}, "at_this_coverage": {"r²SCAN": {"J_m2": 0.04, "percent_of_the_clean_work": 1.0}}, "agreement": "The methods agree on the sign. In r²SCAN, PBEsol and RPBE it raises the work of separation of the boundary. They span 0.03 eV, or 12% of the largest."}, "with_the_guest_left_where_that_cut_finds_it": {"form": "in place of Mo, in the outermost plane of a face", "r²SCAN": {"site_without_the_guest": {"neighbours": "8 Mo at a mean 2.80 Å"}, "guest_to_neighbours_A": {"Mo": [2.47, 2.6, 2.62, 2.68, 2.69, 2.95, 3.01, 3.08]}, "largest_move_of_the_host_A": 0.07, "guest_Bader_charge_e": -0.74, "change_in_work_function_eV": 0.07, "segregation_energy_eV": 0.04}, "change_in_work_of_separation_eV_per_guest": {"r²SCAN": 0.4, "PBEsol": 0.38, "RPBE": 0.35}, "at_this_coverage": {"r²SCAN": {"J_m2": 0.07, "percent_of_the_clean_work": 1.5}}, "agreement": "The methods agree on the sign. In r²SCAN, PBEsol and RPBE it raises the work of this parting, which isn't the easiest. They span 0.05 eV, or 13% of the largest."}}, "structure": {"about": "The lowest form at the boundary, relaxed in r²SCAN, in Å, from the guest outwards. The boundary is normal to z.", "cell": [[7.276, 6.806, 0.0], [-6.367, 6.806, 0.0], [0.0, 0.0, 25.746]], "atoms": "Re 0.00 0.00 0.00; Mo -0.92 -0.26 -2.32; Mo -0.88 -0.58 2.33; Mo 0.95 1.93 1.48; Mo 2.72 -0.02 -0.01; Mo 0.97 -2.53 0.31; Mo 0.95 2.19 -1.31; Mo -2.73 -0.03 -0.02; Mo 1.79 -0.26 -2.33; Mo -1.78 1.93 1.47; Mo 1.85 -0.57 2.33; Mo -1.74 -2.54 0.34; Mo -1.77 2.19 -1.32; Mo 0.01 -2.66 -2.93; Mo 0.04 1.41 3.97; Mo 0.01 1.76 -3.87; Mo 0.03 -2.96 3.06; Mo 0.07 4.25 0.35; Mo -3.60 -0.58 2.33; Mo -3.66 -0.25 -2.34; Mo 3.68 1.94 1.48; Mo 3.68 2.20 -1.32; Mo 3.70 -2.55 0.34; Mo -2.72 -2.66 -2.92; Mo 2.74 -2.66 -2.92; Mo 0.91 -0.70 -4.73; Mo -0.87 -4.61 -1.33; Mo -2.68 1.40 3.97; Mo -0.88 3.85 3.06; Mo 0.95 -1.04 4.80; Mo 2.77 1.41 3.97; Mo -2.71 1.76 -3.87; Mo -2.70 -2.96 3.07; Mo 2.73 1.76 -3.87; Mo 2.75 -2.96 3.05; Mo 4.52 -0.25 -2.33; Mo 2.80 4.25 0.35; Mo -4.51 1.92 1.47; Mo -1.82 -0.70 -4.74; Mo -0.90 4.15 -2.91; Mo 1.86 -4.61 -1.32; Mo -0.87 -4.87 1.47; Mo 4.58 -0.58 2.33; Mo -1.78 -1.04 4.81; Mo 1.85 3.85 3.07; Mo 1.83 4.15 -2.92; Mo 5.46 -0.03 -0.02; Mo -5.46 -0.03 -0.02; Mo 3.64 -0.70 -4.73; Mo 3.68 -1.04 4.80; Mo -0.91 -3.11 -5.52; Mo 0.92 -5.04 -3.88; Mo -0.91 1.27 -6.39; Mo 1.82 -3.11 -5.52; Mo -4.55 -0.70 -4.73; Mo -0.88 0.90 6.48; Mo 0.94 3.35 5.62; Mo -1.81 -5.04 -3.88; Mo -0.88 -3.46 5.62; Mo -4.51 -1.04 4.81; Mo 0.91 3.70 -5.52; Mo 0.94 6.23 2.33; Mo 1.82 1.27 -6.39; Mo 0.96 -5.40 3.97; Mo -1.79 3.35 5.62; Mo 1.85 0.90 6.48; Mo -6.39 -0.25 -2.34; Mo 1.85 -3.46 5.62; Mo -1.82 3.70 -5.52; Mo 5.50 1.41 3.97; Mo -3.64 -3.11 -5.52; Mo 0.00 -1.17 -7.25; Mo -3.64 1.27 -6.39; Mo -3.60 0.90 6.48; Mo 3.67 3.34 5.62; Mo 0.04 5.77 4.81; Mo 0.04 -1.53 7.35; Mo 0.00 6.11 -4.73; Mo -2.73 -1.17 -7.24; Mo 2.73 -1.17 -7.24; Mo 4.54 1.27 -6.39; Mo -2.69 -1.53 7.35; Mo 4.58 0.90 6.48; Mo 2.76 -1.53 7.35; Mo 0.00 -5.54 -6.39; Mo 0.03 2.86 8.13; Mo -0.01 3.22 -8.06; Mo 0.03 -5.91 6.48; Mo 0.90 -3.59 -8.07; Mo 0.90 0.78 -8.90; Mo -1.83 -3.59 -8.07; Mo -2.70 2.86 8.13; Mo 2.75 2.86 8.13; Mo 0.93 0.39 9.00; Mo 0.94 -3.94 8.13; Mo -0.87 5.27 7.35; Mo 2.72 3.22 -8.06; Mo -2.74 3.22 -8.06; Mo -1.83 0.78 -8.90; Mo -5.46 -1.17 -7.25; Mo 5.46 -1.17 -7.24; Mo -1.80 0.39 9.00; Mo -1.79 -3.94 8.13; Mo 1.85 5.27 7.35; Mo 3.63 0.78 -8.90; Mo 3.66 0.39 8.99; Mo -0.90 -1.65 -9.80; Mo -4.56 0.78 -8.90; Mo -4.53 0.39 8.99; Mo 1.83 -1.65 -9.80; Mo -0.90 -1.99 9.96; Mo 1.83 -1.99 9.97; Mo -3.63 -1.65 -9.80; Mo -0.92 -6.03 -8.90; Mo -3.63 -1.99 9.97; Mo -0.85 2.40 10.52; Mo 4.56 -1.65 -9.80; Mo -0.91 2.77 -10.54; Mo 1.87 2.40 10.52; Mo 6.39 0.39 8.99; Mo 1.82 2.77 -10.54; Mo 0.92 4.82 9.96; Mo 0.92 5.15 -9.80; Mo 4.56 -1.99 9.97; Mo 0.00 -4.04 -10.54; Mo -3.58 2.40 10.52; Mo 0.00 0.28 -11.40; Mo 0.06 -4.41 10.52; Mo -3.64 2.77 -10.54; Mo -0.02 -0.02 11.56; Mo -2.73 -4.04 -10.54; Mo -2.67 -4.41 10.52; Mo -2.73 0.28 -11.39; Mo 2.73 0.28 -11.39; Mo 2.71 -0.02 11.56; Mo -2.75 -0.02 11.56; Mo -5.45 0.28 -11.40; Mo 5.46 0.28 -11.39; Mo 0.88 -2.05 -12.50; Mo 5.44 -0.02 11.56; Mo -5.48 -0.02 11.56; Mo -1.85 -2.05 -12.50; Mo 0.94 2.24 12.84; Mo -1.78 2.24 12.84; Mo 3.61 -2.05 -12.50; Mo -0.03 4.76 -12.50; Mo -4.58 -2.05 -12.50; Mo 3.67 2.24 12.84; Mo -0.88 -4.56 12.84; Mo 1.85 -4.56 12.84"}, "run_times": ["relaxations with the learned potential PET-MAD, which propose the guest's sites, 3 runs (128 to 150 atoms): 66 to 303 s each on 16 vCPUs (AMD EPYC).", "r²SCAN relaxation, 13 runs (128 to 150 atoms): 177 to 1,652 s each on 8 vCPUs (AMD EPYC, AMD EPYC 9755, Intel Xeon).", "r²SCAN single point, with a search for lower electronic states, in the DFT code, 11 runs (128 to 150 atoms): 340 to 2,327 s each on 16 vCPUs (AMD EPYC, Intel Xeon).", "r²SCAN single point, with a search for lower electronic states, in the DFT code, 3 runs (128 to 150 atoms): 36 to 58 s each on one H200.", "PBEsol stresses of the perfect crystal, for its lattice, in the DFT code (1 atoms): 5 s on 16 vCPUs (AMD EPYC).", "PBEsol single point, with a search for lower electronic states, in the DFT code (128 atoms): 28 s on one H100.", "PBEsol single point, with a search for lower electronic states, in the DFT code (128 atoms): 21 s on one H200.", "RPBE stresses of the perfect crystal, for its lattice, in the DFT code (1 atoms): 4 s on 16 vCPUs (AMD EPYC).", "RPBE single point, with a search for lower electronic states, in the DFT code (128 atoms): 21 s on one H200.", "RPBE single point, with a search for lower electronic states, in the DFT code (128 atoms): 17 s on one H100.", "PBEsol single point, with a search for lower electronic states, in the DFT code, 5 runs (150 atoms): 384 to 1,644 s each on 16 vCPUs (AMD EPYC, Intel Xeon).", "RPBE single point, with a search for lower electronic states, in the DFT code, 5 runs (150 atoms): 466 to 1,110 s each on 16 vCPUs (AMD EPYC, Intel Xeon).", "r²SCAN relaxation (150 atoms): 15 s on one H200.", "r²SCAN relaxation, 5 runs (150 atoms): 330 to 935 s each on 16 vCPUs (AMD EPYC, Intel Xeon)."]}